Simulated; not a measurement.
{"property": "how strain changes a point defect's energies", "host": "hexagonal La2O3", "formula": "La2O3", "defect": "Hf on a site of La", "symbol": "Hf_La", "method": "Plane-wave PAW DFT, in a supercell of 120 sites with one k-point away from Γ, Gaussian smearing of 0.01 eV and no symmetry, at 0 K and without vibrations, dispersion or spin–orbit coupling. Each charge starts from its own lowest site, structure and spin, which a search of many sites, rebonded shapes and random moves had found in r²SCAN and HSE06, without strain and with an older build. At the charges -1 and 0 the start is instead a lower state that another HSE06 run had found. HSE06 relaxed the atoms to 0.005 eV/Å without strain, and to 0.01 at each strain of the series. DD-r²SCAN and r²SCAN each moved the atoms again, without strain. Each method has its own lattice and elastic constants, and its cutoff's middle is 510 eV in HSE06, 570 eV in DD-r²SCAN and 570 eV in r²SCAN. DD-r²SCAN is a dielectric-dependent global hybrid on r²SCAN, whose 22.5% of exact exchange is the inverse of r²SCAN's optical permittivity. Each relaxed cell was searched for lower electronic states, with an open shell's net spin held. A strained one starts from the unstrained structure and magnetic order, so another form may come lower under strain. Dipoles come from the stress less the perfect supercell's, averaged over the defect's own symmetry. Charged formation energies have Kumagai and Oba's correction, with r²SCAN's static permittivity and its slope in the strain. Their dipoles take the band edge's own slope, in place of the program's estimated offset.", "known_error": "Against measurements, and as a share of their mean size, HSE06 missed the volumes of 12 dopants in Si, Ge, GaAs and diamond by 20% on average, the pressure shifts of 16 levels in Si, Ge, GaAs and InP by 19%, and the traceless dipoles of 6 defects in Si and diamond by 26%, with every clear sign right. Most of those levels' shifts are largely the band's own. No other host was checked, and so no oxide or nitride.", "definitions": "Strain and stress are positive in tension. The conventional cell's a lies along x and its b in the plane of x and y, and tensors are listed as xx, yy, zz, yz, xz and xy. The elastic dipole is minus the formation energy's slope in the strain, with the atoms' chemical potentials fixed. The relaxation volume is that energy's slope in the pressure, where 1 Å³ is 6.24 meV/GPa. It's the crystal's change of volume at a fixed number of sites. An atom's listed neighbours are only its nearest, and may leave out bonds that are over about a tenth longer. A charged defect's values depend on where its electrons go, and have the Fermi level tied to the valence band's top unless they name the conduction band. Where a strain splits either edge, dipoles and slopes take its mean, while the series takes the highest valence state and the lowest conduction one. In this host two valleys of the valence band's top are nearly level, so its slope is a blend of theirs. Under biaxial strain the crystal is a film on the named plane with a free face, and under uniaxial stress a bar along the named direction with free sides, both by linear elasticity. Planes or directions that are alike in HSE06 are listed apart where another method tells them apart. They may be alike only by chance. Otherwise that method's state has less symmetry, or a slight distortion was averaged away in HSE06, and then which of them is singled out is arbitrary. Slopes are for the printed orientation under each equivalent plane or direction. The series takes at each sign the one that lowers the energy most, as if the defect could turn. Each charge is oriented and turned by itself, so the difference of two charges' printed slopes needn't be a level's. The values hold only for the printed form and its copies under the host's symmetry. Any form on an unlike site or along an unlike bond wasn't strained, though it can lie close in energy and have slopes of the other sign.", "notes": ["All the methods share a supercell and k-point that needn't have the host's symmetry. Where an unpaired electron has nearly equal orbitals to choose from, that can pick one or turn the dipole.", "In HSE06 the charge 0 has a carrier that lies among a few La atoms to one side of the defect, so its dipole may depend on the supercell.", "In HSE06 the charge -1 has a carrier that lies among a few La atoms to one side of the defect, so its dipole may depend on the supercell."], "host_crystal": {"space_group": "P-3m1", "a_b_c_Å": {"HSE06": [3.919, 3.919, 6.139], "DD-r²SCAN": [3.923, 3.923, 6.111], "r²SCAN": [3.935, 3.935, 6.127]}, "volume_per_atom_Å3": {"HSE06": 16.33, "DD-r²SCAN": 16.29, "r²SCAN": 16.43}, "bulk_modulus_GPa": {"HSE06": 117, "DD-r²SCAN": 121, "r²SCAN": 116}, "elastic_constants_in_HSE06_GPa": {"C11": 215, "C12": 127, "C13": 83, "C14": 35, "C24": -35, "C33": 138, "C44": 63, "C56": 35, "C66": 44}, "band_gap_eV": {"HSE06": 5.28, "DD-r²SCAN": 6.05, "r²SCAN": 4.23}, "gap_under_pressure_meV_per_GPa": {"HSE06": 5.2, "DD-r²SCAN": 3.0, "r²SCAN": 1.8}, "dipole_to_add_per_unit_charge_for_the_conduction_band_in_HSE06_eV": [3.6, 3.6, -1.3, 0.0, 0.0, 0.0]}, "states": [{"charge": 1, "net_spin_μB": 0, "structure_in_HSE06": {"point_group_within_0.1_Å": "m", "in_words": "One Hf has 6 O at 2.12 to 2.16 Å, and lies 0.20 Å from a site of La, which in the perfect crystal has 7 neighbours at a mean 2.53 Å. The host's other largest moves are O by 1.07 Å, O by 0.49 Å, O by 0.49 Å and O by 0.46 Å.", "nearest_atoms_Å": ["Hf 0.00 0.00 0.00", "O 1.62 0.92 -1.01", "O 0.00 -1.87 -1.00", "O -1.61 0.92 -1.01", "O 1.56 -0.89 1.20", "O -1.56 -0.89 1.20", "O 0.00 1.82 1.17", "O 0.00 0.00 -3.71"]}, "Bader_charges_and_volumes_in_HSE06": "Hf +2.72 e and 10.4 Å³; the perfect host's La +2.13 e and 18.6 Å³; the perfect host's O -1.42 e and 14.8 Å³", "elastic_dipole_eV": {"HSE06": [-5.5, -5.3, 2.9, -0.6, 0.0, 0.0], "DD-r²SCAN": [-7.6, -7.6, 2.0, 0.0, 0.0, 0.0], "r²SCAN": [-7.4, -7.4, 2.6, 0.0, 0.0, 0.0]}, "relaxation_volume_Å3": {"HSE06": -0.4, "DD-r²SCAN": -2.0, "r²SCAN": -1.5}, "relaxation_volume_with_the_Fermi_level_at_the_conduction_band_Å3": {"HSE06": 0.5, "DD-r²SCAN": -1.5, "r²SCAN": -1.2}, "slopes_of_the_formation_energy": {"meV_per_%_of_biaxial_strain": {"(0 0 1)": {"HSE06": 143, "DD-r²SCAN": 176, "r²SCAN": 182}}, "meV_per_%_of_strain_under_uniaxial_stress": {"[1 0 0]": {"HSE06": 20, "DD-r²SCAN": 34, "r²SCAN": 35}, "[1 1 0], [0 1 0]": {"HSE06": 26, "DD-r²SCAN": 34, "r²SCAN": 35}}}}, {"charge": 0, "net_spin_μB": 1, "structure_in_HSE06": {"point_group_within_0.04_Å": "1", "in_words": "One Hf has 6 O at 2.09 to 2.17 Å, and lies 0.20 Å from a site of La, which in the perfect crystal has 7 neighbours at a mean 2.53 Å. The host's other largest moves are O by 1.06 Å, O by 0.51 Å, O by 0.51 Å and O by 0.48 Å.", "nearest_atoms_Å": ["Hf 0.00 0.00 0.00", "O 1.57 0.89 -1.05", "O 0.01 -1.87 -1.00", "O -1.61 0.93 -1.01", "O 1.56 -0.88 1.20", "O 0.01 1.81 1.16", "O -1.57 -0.90 1.20", "O 0.05 0.03 -3.70"]}, "Bader_charges_and_volumes_in_HSE06": "Hf +2.71 e and 10.4 Å³", "elastic_dipole_eV": {"HSE06": [-2.7, -1.4, 4.0, -0.5, 0.1, -0.6], "DD-r²SCAN": [-5.0, -3.6, 2.7, -0.3, 0.1, -0.5], "r²SCAN": [-4.6, -3.3, 2.6, -0.3, 0.0, -0.4]}, "relaxation_volume_Å3": {"HSE06": 2.3, "DD-r²SCAN": 0.2, "r²SCAN": 0.3}, "slopes_of_the_formation_energy": {"meV_per_%_of_biaxial_strain": {"(0 0 1)": {"HSE06": 89, "DD-r²SCAN": 120, "r²SCAN": 113}}, "meV_per_%_of_strain_under_uniaxial_stress": {"[1 0 0]": {"HSE06": 21, "DD-r²SCAN": 32, "r²SCAN": 30}, "[1 1 0]": {"HSE06": 21, "DD-r²SCAN": 27, "r²SCAN": 23}, "[0 1 0]": {"HSE06": 3, "DD-r²SCAN": 11, "r²SCAN": 11}}}}, {"charge": -1, "net_spin_μB": 0, "structure_in_HSE06": {"point_group_within_0.1_Å": "1", "in_words": "One Hf has 6 O at 2.07 to 2.18 Å, and lies 0.20 Å from a site of La, which in the perfect crystal has 7 neighbours at a mean 2.53 Å. The host's other largest moves are O by 1.04 Å, O by 0.56 Å, O by 0.52 Å and O by 0.50 Å.", "nearest_atoms_Å": ["Hf 0.00 0.00 0.00", "O 1.54 0.87 -1.07", "O 0.01 -1.88 -1.00", "O -1.61 0.94 -1.01", "O 0.01 1.80 1.16", "O 1.55 -0.88 1.20", "O -1.58 -0.90 1.20", "O 0.07 0.04 -3.69"]}, "Bader_charges_and_volumes_in_HSE06": "Hf +2.71 e and 10.3 Å³", "elastic_dipole_eV": {"HSE06": [1.7, 3.6, 5.1, -0.4, 0.1, -1.0], "DD-r²SCAN": [-0.8, 1.3, 3.4, -0.1, 0.1, -0.9], "r²SCAN": [-0.4, 1.6, 2.5, -0.2, 0.0, -0.7]}, "relaxation_volume_Å3": {"HSE06": 5.7, "DD-r²SCAN": 3.0, "r²SCAN": 2.5}, "relaxation_volume_with_the_Fermi_level_at_the_conduction_band_Å3": {"HSE06": 4.8, "DD-r²SCAN": 2.5, "r²SCAN": 2.2}, "slopes_of_the_formation_energy": {"meV_per_%_of_biaxial_strain": {"(0 0 1)": {"HSE06": 9, "DD-r²SCAN": 38, "r²SCAN": 20}}, "meV_per_%_of_strain_under_uniaxial_stress": {"[1 0 0]": {"HSE06": 14, "DD-r²SCAN": 23, "r²SCAN": 19}, "[1 1 0]": {"HSE06": 10, "DD-r²SCAN": 13, "r²SCAN": 7}, "[0 1 0]": {"HSE06": -20, "DD-r²SCAN": -14, "r²SCAN": -14}}}}], "levels": [{"transition": "(+1/0)", "above_the_valence_band_eV": {"HSE06": 4.72, "DD-r²SCAN": 5.22, "r²SCAN": 3.93}, "growth_of_its_distance_from_the_valence_band_meV_per_GPa": {"HSE06": 16, "DD-r²SCAN": 13, "r²SCAN": 11}, "growth_of_its_distance_from_the_conduction_band_meV_per_GPa": {"HSE06": -11, "DD-r²SCAN": -10, "r²SCAN": -9}}, {"transition": "(0/-1)", "above_the_valence_band_eV": {"HSE06": 4.91, "DD-r²SCAN": 5.47, "r²SCAN": 4.12}, "growth_of_its_distance_from_the_valence_band_meV_per_GPa": {"HSE06": 21, "DD-r²SCAN": 17, "r²SCAN": 13}, "growth_of_its_distance_from_the_conduction_band_meV_per_GPa": {"HSE06": -16, "DD-r²SCAN": -14, "r²SCAN": -12}}], "agreement_of_the_methods": "Each of the defect's volumes and slopes has 3 methods. Of the 20 that aren't close to zero, they differ on the sign of 1 (the volume of the charge +1 at the conduction band), and their range is a median 38% of the largest size. They agree on the order of the charges' volumes.", "series_in_HSE06": {"hydrostatic_pressure": {"volume_change_%": [-1.5, 0.0, 1.5], "pressure_GPa": [1.81, 0.0, -1.7], "band_gap_eV": [5.284, 5.28, 5.272], "charge_+1": {"change_in_formation_energy_meV": [-13, 0, -7], "the_same_at_the_conduction_band_meV": [-8, 0, -14], "mean_distance_from_Hf_to_its_6_nearest_O_Å": [2.138, 2.14, 2.142]}, "charge_0": {"change_in_formation_energy_meV": [13, 0, -39], "mean_distance_from_Hf_to_its_6_nearest_O_Å": [2.132, 2.134, 2.136]}, "charge_-1": {"change_in_formation_energy_meV": [46, 0, -78], "mean_distance_from_Hf_to_its_6_nearest_O_Å": [2.129, 2.131, 2.133]}, "(+1/0)_above_the_valence_band_eV": [4.744, 4.717, 4.685], "(0/-1)_above_the_valence_band_eV": [4.939, 4.907, 4.868]}, "biaxial_strain_on_(0 0 1)": {"strain_%": [-2.0, -1.0, 0.0, 1.0, 2.0], "stress_GPa": [-5.24, -2.52, 0.0, 2.3, 4.39], "volume_change_per_unit_strain": 0.79, "band_gap_eV": [5.377, 5.353, 5.28, 5.163, 5.05], "rise_of_the_valence_top_beyond_its_mean_slope_meV": [62, 15, 0, 29, 56], "charge_+1": {"change_in_formation_energy_meV": [-286, -145, 0, 155, 268], "the_same_at_the_conduction_band_meV": [-188, -71, 0, 38, 38], "mean_distance_from_Hf_to_its_6_nearest_O_Å": [2.135, 2.138, 2.14, 2.142, 2.144]}, "charge_0": {"change_in_formation_energy_meV": [-237, -104, 0, 70, 99], "mean_distance_from_Hf_to_its_6_nearest_O_Å": [2.129, 2.132, 2.134, 2.136, 2.138]}, "charge_-1": {"change_in_formation_energy_meV": [-149, -42, 0, -40, -125], "mean_distance_from_Hf_to_its_6_nearest_O_Å": [2.126, 2.129, 2.131, 2.133, 2.134]}, "(+1/0)_above_the_valence_band_eV": [4.766, 4.758, 4.717, 4.633, 4.549], "(0/-1)_above_the_valence_band_eV": [4.996, 4.969, 4.907, 4.797, 4.683]}, "uniaxial_stress_along_[1 0 0]_unless_another_is_named": {"strain_%": [-1.0, 0.0, 1.0], "stress_GPa": [-0.83, 0.0, 0.81], "volume_change_per_unit_strain": 0.13, "band_gap_eV": [5.257, 5.28, 5.249], "rise_of_the_valence_top_beyond_its_mean_slope_meV": [35, 0, 14], "charge_+1": {"direction": ["[1 1 0]", null, "[1 0 0]"], "change_in_formation_energy_meV": [0, 0, 25], "the_same_at_the_conduction_band_meV": [-23, 0, -5], "mean_distance_from_Hf_to_its_6_nearest_O_Å": [2.14, 2.14, 2.14]}, "charge_0": {"direction": ["[1 1 0]", null, "[0 1 0]"], "change_in_formation_energy_meV": [-32, 0, -7], "mean_distance_from_Hf_to_its_6_nearest_O_Å": [2.134, 2.134, 2.135]}, "charge_-1": {"direction": ["[1 0 0]", null, "[0 1 0]"], "change_in_formation_energy_meV": [-58, 0, -40], "mean_distance_from_Hf_to_its_6_nearest_O_Å": [2.131, 2.131, 2.131]}, "(+1/0)_above_the_valence_band_eV": [4.686, 4.717, 4.686], "(0/-1)_above_the_valence_band_eV": [4.881, 4.907, 4.874]}}, "run_times": ["HSE06 relaxation and search for lower states of the perfect supercell, in the DFT code (120 atoms): 48 s on one H200.", "HSE06 relaxation and search for lower states, in the DFT code (120 atoms): 29 s on one H200.", "HSE06 relaxations and searches for lower states under strain of the perfect supercell, in the DFT code, 5 runs (120 atoms): 47 to 87 s each on one H200.", "HSE06 relaxations and searches for lower states under strain, in the DFT code (120 atoms): 176 s on one H200.", "HSE06 relaxation and search for lower states, in the DFT code, 2 runs (120 atoms): 36 to 40 s each on one H100.", "HSE06 relaxations and searches for lower states under strain, in the DFT code, 2 runs (120 atoms): 207 to 226 s each on one H100.", "DD-r²SCAN relaxation and search for lower states of the perfect supercell, in the DFT code (120 atoms): 39 s on one H200.", "DD-r²SCAN relaxation and search for lower states, in the DFT code (120 atoms): 40 s on one H200.", "DD-r²SCAN relaxation and search for lower states, in the DFT code, 2 runs (120 atoms): 52 to 57 s each on one H100.", "r²SCAN relaxation and search for lower states of the perfect supercell, in the DFT code (120 atoms): 177 s on 8 vCPUs (AMD EPYC).", "r²SCAN relaxation and search for lower states, in the DFT code, 3 runs (120 atoms): 283 to 756 s each on 8 vCPUs (AMD EPYC, AMD EPYC 9755)."]}